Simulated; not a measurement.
{"series": "Adsorption of AlCl3 on bare silicides and aluminides, beyond DFT", "what_changes": "the compound", "about": "These values are gathered from the members' own records, and the series may have further members that aren't given here. A pair of members is compared in the methods that have both. The methods disagree on it if two put it in opposite orders, each by more than any stated margin, and it's otherwise too close to tell if one is within that margin. Signs are counted likewise. A percentage is null where the mean size is within the margin. Agreement between methods doesn't show that they're right.", "quantities": [{"quantity": "adsorption energy, in eV", "methods_and_checks": ["Plane-wave PAW DFT, with one adsorbate in a periodic slab's cell. A learned potential proposed the poses, r²SCAN+rVV10 relaxed the best, and the other functionals took its lowest structure, which they relaxed again on metals and left as it was elsewhere, so another form may be lower in them. Each value is for the lowest structure found in which the adsorbate stays whole, counted from the clean slab and the free adsorbate, and is negative for binding. A member that reacted in every start, or in effect in its lowest structure, is missing. Reactions weren't searched for and no barrier was calculated, so a member with no remark on a lower product may be only metastable too. Members can also differ in their cell, as each one's coverage shows, and unlike surfaces in their slab's thickness and in how fully they're ended. The methods beyond DFT are single points on r²SCAN+rVV10's structures. The RPA takes the whole slab and PBEsol's orbitals, and rSE adds renormalised single excitations. A CCSD(T)-corrected value is RPA+rSE's on the slab, or failing that r²SCAN+rVV10's, plus CCSD(T)'s difference from it on a capped cluster."], "members": [{"member": "bare C54-TiSi₂(001)", "note": "0.6 per nm²; Cl bonded to the surface's Ti at 2.47 Å, with 2 Si–Si and 2 Si–Ti bonds of the slab opened; counted from a metastable form of the clean slab; counted from the monomer, though its vapour can be largely dimers; the search also met a lower product of a reaction, at -3.14 eV in r²SCAN+rVV10; in r²SCAN+rVV10 its class is unchecked against measurements; in RPA its class is unchecked against measurements", "RPA": -2.45, "r²SCAN+rVV10": -3.02, "rev-vdW-DF2": -2.84, "optB88-vdW": -2.94}, {"member": "bare NiSi(010), in the setting Pnma, whose b is the shortest axis", "note": "0.9 per nm²; Cl bonded to the surface's Ni at 2.38 Å; counted from a metastable form of the clean slab; counted from the monomer, though its vapour can be largely dimers; in r²SCAN+rVV10 its class is unchecked against measurements; its own record has a doubt; in RPA its class is unchecked against measurements", "RPA": -1.82, "r²SCAN+rVV10": -2.25, "rev-vdW-DF2": -1.96, "vdW-DF2": -1.19}], "agreement": {"margin": 0.05, "all methods": {"on_each_member's_sign": {"agree": 2, "disagree": 0}, "on_each_pair's_order": {"agree": 1, "disagree": 0}}, "r²SCAN+rVV10 against RPA": {"on_each_member's_sign": {"agree": 2, "disagree": 0}, "on_each_pair's_order": {"agree": 1, "disagree": 0}, "mean_difference": -0.5, "mean_absolute_difference_as_percent_of_the_mean_size": 23.4, "mean_absolute_difference_in_changes_between_members_as_percent_of_their_mean_size": 22.2}, "rev-vdW-DF2 against RPA": {"on_each_member's_sign": {"agree": 2, "disagree": 0}, "on_each_pair's_order": {"agree": 1, "disagree": 0}, "mean_difference": -0.265, "mean_absolute_difference_as_percent_of_the_mean_size": 12.4, "mean_absolute_difference_in_changes_between_members_as_percent_of_their_mean_size": 39.7}}}]}